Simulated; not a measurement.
{"formula": "Hg2TaF6", "space_group": "Cmmm", "property": "plasma frequency and Fermi velocity", "method": {"name": "r²SCAN+rVV10", "program": "The DFT code and BoltzTraP2 26.3.1", "known_error": "In our tests on 28 metals, its plasma frequencies missed the measured ones by 13% in the median and were mostly too high, most of all in the magnets Fe and FeSn, at 1.7 and 2.6 times the measured."}, "notes": ["BoltzTraP2 interpolated the bands from 620 irreducible k-points. The sums over the Fermi surface are at 300 K, without spin–orbit coupling. The plasma frequency is Drude's, unscreened. All electrons are taken to have one mean free path λ, which isn't calculated. Correlations that make electrons heavier are left out."], "caution": "Some of these results are doubtful; see the notes after them.", "structure": {"cell": {"a": 5.319, "b": 9.477, "c": 5.855}, "sites": [["Hg", "4i", 0, 0.2198, 0], ["Ta", "2c", 0.5, 0, 0.5], ["F", "4j", 0, 0.2992, 0.5], ["F", "8o", 0.2505, 0, 0.2659]], "relaxed_in": "r²SCAN+rVV10", "starting_structure": "a guess, made by putting other elements into another crystal's structure, and relaxing or resizing it with learned potentials"}, "values": {"plasma_frequency_eV": 3.4, "rms_fermi_velocity_1e5_m_per_s": 12.6, "resistivity_times_mean_free_path_1e-16_ohm_m2": 53.6, "lowest_plasma_frequency_eV": 0.27, "highest_plasma_frequency_eV": 5.87, "resistivity_times_mean_free_path_along_best_axis_1e-16_ohm_m2": 17.9, "resistivity_times_mean_free_path_along_worst_axis_1e-16_ohm_m2": null}, "ground_state": {"method": "r²SCAN+rVV10", "program": "dft", "energy_above_hull_meV_per_atom": 0, "magnetic_order": "none"}, "notes_on_the_results": {"notes": ["The plasma frequency is 5.87 eV along a, 0.29 along b and 0.27 along c, with a root mean square of 3.40. On their own k-mesh, these sums have 0.045 states per eV and atom at the Fermi level.", "The resistivity times λ is 17.9 × 10⁻¹⁶ Ω m² along a, 7400 along b and 8500 along c, with a harmonic mean of 53.6. A product of over 999 isn't given as a value, since it is only rough, and the k-mesh's noise can make it far too low.", "Its free electrons move almost only along one direction. Such a metal often opens a gap by a Peierls distortion, which needs a larger cell or less symmetry than the relaxation allows.", "The remaining notes are on the crystal's structure and ground state.", "Learned potentials relaxed some other structures of this formula and put them higher, and DFT didn't calculate them, so one may still be lower."]}, "run_times": {"this_property": ["r²SCAN+rVV10 single point with band energies, 5 runs (9 atoms, 300 k-points): from 4 s (bands at 240 k-points) to 10 s (bands at 620 k-points) on 16 vCPUs, summing to 37 s.", "BoltzTraP2, band interpolation and Boltzmann transport, 3 runs (9 atoms, 1 band): from 2 s (98 irreducible k-points) to 3 s (620 irreducible k-points) on 4 vCPUs (Intel Xeon), summing to 8 s.", "Together these used 10 vCPU-minutes."]}}